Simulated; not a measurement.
{"step": "Ir(cod)* → Ir(cyclo[CCH2CH2CHCHCH2CH2CH])* + H*", "abbreviations": {"cod": "1,5-cyclooctadiene, C8H12"}, "face": "Ir(111)", "method": "r²SCAN+rVV10 single points in two plane-wave PAW programs, our DFT code and VASP 6.6.1 (at 600 eV, mostly on its GW or hard potentials, with real-space projectors and from a rough start in RPBE), on a saddle and the minima on its two sides, as rev-vdW-DF2 made them from a learned potential's path. They share the slab of 96 atoms, the k-mesh and the smearing. Both values are without spin, so that they can be compared. rev-vdW-DF2 found no moment at the saddle, though r²SCAN may have a lower, magnetic state. The minima needn't be the lowest states of the reactants and products, and a star marks what is adsorbed. This tests the programs, and says nothing of the functional's own error.", "bonded": {"before": "Ir to 3 Ir; C to 1 Ir", "top": "Ir to 3 Ir; C to 1 Ir (×2); H to 1 Ir", "after": "Ir to 3 Ir; C to 1 Ir (×2); H to 3 Ir"}, "top_above_the_minimum_before_it_eV": {"our DFT code": 0.129, "VASP": 0.13, "difference": "0.001 eV, 0.8% of their mean size"}, "top_above_the_minimum_after_it_eV": {"our DFT code": 0.691, "VASP": 0.692, "difference": "0.001 eV, 0.1% of their mean size"}, "run_times": ["r²SCAN+rVV10 single point on a slab in our DFT code, with a search for lower electronic states, 3 runs (117 atoms): 390 to 415 s each on 16 vCPUs (AMD EPYC)."]}